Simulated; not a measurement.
{"material": "P2₁/c MoO₂(10-1) on I-42d AgAlTe₂(101)", "family": "metals on semiconductors and insulators", "design": {"substrate": "AgAlTe2", "film": "MoO2", "fit": 1}, "method": "One abrupt interface between two stoichiometric slabs in vacuum, at 0 K, with the film strained to the substrate. Indices are on the axes of each space group's standard setting. Each crystal was relaxed beforehand in r²SCAN+rVV10 in VASP. The learned potential PET-MAD ranked its faces and endings, and with D3 chose the arrangement, and but for magnetic metals and some other magnets set the film's thinning and inner displacements and each slab's far face, which DFT holds as they are. r²SCAN+rVV10 in our DFT code (PAW, 480 eV, dipole correction) relaxed up to 6 Å on each side of the interface, and the same atoms of each slab alone, for up to three pairs of endings. The values are those of the pair with the highest work of separation less the cost of its two cuts, which is the potential's less what the bare slabs gain in DFT. Band edges are those of the unstrained bulk crystals in HSE06, plus any spin–orbit shift from r²SCAN in VASP, lined up by the atoms' potentials in each slab's middle, and followed to the interface along any field there.", "check_against_measurements": {"summary": "The barriers were compared with published measurements on 249 pairs, whatever face was measured and with a pair's two barriers related by its measured gap, and were 0.45 eV off for electrons and 0.53 for holes (root mean square), with the largest misses on wide gaps. Their differences between two substrates under one metal beat predicting none, though for electrons only narrowly without the gaps of over 5 eV, but those between two metals on one substrate didn't: they were 0.44 eV off against 0.38, though 70% of those measured at 0.2 eV or more had the right sign. The works were compared with those of 62 pairs, mostly from liquid drops on ceramics or glass and then raised by 28% (the median by which the solid metals' calculated surface energies exceed their liquids' measured surface tensions), and were 0.76 J/m² too high on average, most of all on nitrides, SiC and diamond, and their differences were worse than predicting none (1.04 against 0.54 J/m²). The dipole is unchecked. Where two metals' barriers were calculated to differ by 0.65 eV or more, the measured difference was typically a third of that, so a ranking of metals is the calculation's, and may not hold in real contacts. The 25 electron barriers that were calculated at 0.6 eV or less, with 1.5 eV or more for holes, were 0.5 eV too low on average. About a fifth of the library was added after this comparison: most of its magnets, ordered alloys and semimetals, every crystal of over 24 atoms, and those with Pr, Nd or a noble gas. Eleven electron barriers with those metals, seven of them Cr's, were then 0.77 eV off, or 0.43 without Cr on BN, which was 2.2 eV too low. Three more were stopped unfinished.", "properties": {"electron barrier": {"bar": "missed, with an error in a change of substrate of 0.63 eV, against a bar of 0.40 and 1.31 for predicting no change", "least_change_taken_as_resolved": "0.65 eV"}, "hole barrier": {"bar": "missed, with an error in a change of substrate of 0.80 eV, against a bar of 0.40 and 1.71 for predicting no change", "least_change_taken_as_resolved": "0.8 eV"}}, "failed": {"a barrier's change between two metals on one substrate": "an error of 0.44 eV, against a bar of 0.40 and 0.38 for predicting no change", "work of separation": "an error in a change of 1.04 J/m², against a bar of 0.45 and 0.54 for predicting no change"}}, "known_limit": "Against measurements of liquid metals on crystals with a gap, this method's works of separation did worse than predicting no change. They are those of ideal, clean faces, and can be many times the measured ones, above all on diamond, SiC and nitrides. Our DFT code often warns that a k-mesh, which is shifted off Γ, lacks the crystal's symmetry. For 107 bulk crystals with that warning, the HSE06 gaps were within 0.1 eV of VASP's. Its effect on the slabs is untested.", "warnings": ["MoO₂ is taken to have no magnetic order, and so has no spin here, whether or not r²SCAN would give it a moment.", "Nothing tests how far the two crystals would react in time, or whether this interface could be grown. Other faces, endings or oxygen contents can give very different values."], "caution": "Some of these results are doubtful; see the notes after them.", "substrate": {"formula": "AgAlTe2", "space_group": "I-42d", "lattice_lengths_A": [6.338, 6.338, 12.03], "face": "(101)", "cells_in_the_ending": 1, "outer_planes_before_relaxing": "Te, Al at 0.6 Å, Te at 1.3 Å, Al at 2.0 Å", "on_the_relaxed_bare_face": "each element's outermost atom lies at a depth of 0.0 Å for Te, 1.3 Å for Al and 3.2 Å for Ag", "hse06_gap_eV": 1.96, "r2scan_rvv10_gap_without_spin_orbit_coupling_eV": 1.71, "spin_orbit_coupling_included": true, "bare_ionisation_energy_eV": 5.54, "bare_electron_affinity_eV": 3.58}, "film": {"formula": "MoO2", "space_group": "P2_1/c", "lattice_lengths_A": [5.534, 4.865, 5.636], "face": "(10-1)", "cells_in_the_ending": 1, "outer_planes_before_relaxing": "O₂, Mo₂ at 1.1 Å, O₂ at 2.2 Å, O₂ at 2.5 Å (the cut goes through a plane of O₃, and leaves it partly filled, with O₂)", "on_the_relaxed_bare_face": "each element's outermost atom lies at a depth of 0.0 Å for O and 1.2 Å for Mo", "note": "The lattice lengths are the unstrained crystal's, and the bare levels the strained film's.", "bare_work_function_eV": 4.76}, "fit": "3 cells of MoO₂(10-1) on 2 of AgAlTe₂(101), with [1-11] along [11-1], in 86.2 Å² and 154 atoms; the film is strained by +4.6% and +1.4% in the plane and −3.9% along its normal", "values": {"electron_barrier_eV": 1.63, "hole_barrier_eV": 0.33, "work_of_separation_J_per_m2": 1.08, "shortest_distance_across_A": 1.78, "interface_dipole_eV": -0.45}, "standard_errors": {}, "definitions": {"electron_barrier_eV": "The substrate's conduction edge less the Fermi level.", "hole_barrier_eV": "The Fermi level less the substrate's valence edge.", "work_of_separation_J_per_m2": "The energy to part the interface into two relaxed slabs, with the film still strained.", "shortest_distance_across_A": "The shortest distance between an atom of the substrate and one of the film.", "interface_dipole_eV": "How far joining raises the film's levels against the substrate's, from where a common vacuum level puts them."}, "search": ["the learned potential PET-MAD, with D3's dispersion, relaxed 32 placings of 2 pairs of endings, and has a work of separation of 0.82 J/m² for this one", "AgAlTe₂ ends, before relaxing and in one cell of its face, in Te, Al at 0.6 Å, Te at 1.3 Å, Al at 2.0 Å", "MoO₂ ends, before relaxing and in one cell of its face, in O₂, Mo₂ at 1.1 Å, O₂ at 2.2 Å, O₂ at 2.5 Å (the cut goes through a plane of O₃, and leaves it partly filled, with O₂)"], "other_endings": ["in the same DFT with AgAlTe₂ ending in Ag, Te at 0.7 Å, Ag at 1.4 Å, Te at 2.2 Å, which ranks 0.61 J/m² behind: electron barrier 0.98 eV, hole barrier 0.98 eV, dipole +0.30 eV and work of separation 0.47 J/m², with a bare ionisation energy of 5.44 eV for AgAlTe₂ and O–Ag nearest across (its joined cell's furthest atom, of Ag, moved 2.03 Å; less sure, for a rearranged joined cell and a rearranged bare slab)"], "bonding": "shortest distance across 1.78 Å (O–Al, the film's atom first); contacts within 1.17 times their covalent radii and 0.7 Å of both atoms' shortest: O–Al 5.8 per nm² at 1.78–1.83 Å, Mo–Te 8.1 per nm² at 2.69–3.39 Å", "structure": {"cell_A": [[-3.169, 6.799, 0.0], [-9.507, -6.799, 0.0], [0.0, 0.0, 48.0]], "symbols": "Ag Te Ag Te Al Te Al Te Ag Te Ag Te Al Te Al Te Ag Te Ag Te Al Te Al Te Ag Te Ag Te Al Te Al Te Ag Te Ag Te Al Te Al Te Ag Te Ag Te Al Te Al Te Ag Te Ag Te Al Te Al Te Ag Te Ag Te Al Te Al Te O O Mo Mo O O O O Mo Mo O O O O Mo Mo O O O O Mo Mo O O O O Mo Mo O O O O Mo Mo O O O O Mo Mo O O O O Mo Mo O O O O Mo Mo O O O O Mo Mo O O O O Mo Mo O O O O Mo Mo O O O O Mo Mo O O O O Mo Mo O O O O Mo Mo O O", "substrate_atoms": 64, "positions_from_the_learned_potential_A": [[-9.74, -4.37, 8.12], [-2.22, 3.92, 7.3], [-9.89, -1.52, 8.77], [-4.59, 1.1, 9.23], [-3.08, 3.26, 9.65], [-7.75, -1.51, 10.47], [-9.49, -6.19, 11.15], [-1.57, 2.61, 11.72], [-9.51, -2.06, 12.56], [-4.88, 0.01, 13.26], [-3.17, 2.07, 13.96], [-7.92, -2.6, 14.77], [-3.17, 6.21, 15.36], [-1.46, 1.48, 16.06], [-9.51, -3.25, 16.76], [-11.09, -1.24, 17.35], [-3.17, 0.89, 18.16], [-4.88, 2.96, 18.86], [-3.17, 5.03, 19.56], [-1.58, 0.36, 20.38], [-9.51, -4.43, 20.97], [-10.96, -2.36, 21.67], [-9.51, -0.29, 22.37], [-4.75, 1.72, 22.95], [-3.43, 4.11, 23.77], [-7.99, -0.78, 24.51], [-9.53, -6.3, 24.86], [-10.86, -3.74, 25.34], [-9.51, -1.84, 26.39], [-4.55, 1.28, 27.33], [-2.15, 2.27, 27.6], [-8.34, -2.86, 28.51], [-6.57, 2.42, 8.12], [-5.39, -2.88, 7.3], [-3.55, -1.52, 8.77], [-10.93, 1.1, 9.23], [-6.25, -3.53, 9.65], [-4.58, 5.29, 10.47], [-6.32, 0.61, 11.15], [-7.91, 2.61, 11.72], [-3.17, -2.06, 12.56], [-11.22, 0.01, 13.26], [-9.51, 2.07, 13.96], [-4.75, 4.2, 14.77], [-6.34, -0.59, 15.36], [-7.79, 1.48, 16.06], [-6.34, 3.55, 16.76], [-4.75, -1.24, 17.35], [-9.51, 0.89, 18.16], [-8.05, -3.84, 18.86], [-6.34, -1.77, 19.56], [-7.92, 0.36, 20.38], [-6.34, 2.37, 20.97], [-4.62, -2.36, 21.67], [-3.17, -0.29, 22.37], [-7.92, -5.08, 22.95], [-6.39, -2.92, 23.75], [-2.25, -1.03, 24.65], [-6.35, 1.44, 25.19], [-5.02, -3.53, 26.13], [-4.09, -1.34, 27.36], [-11.05, 0.14, 27.08], [-8.8, 1.46, 27.93], [-4.85, 5.33, 28.33], [-5.4, 3.72, 40.7], [-3.11, 2.11, 40.34], [-3.52, -2.51, 39.42], [-4.28, 3.17, 39.24], [-2.4, 3.61, 38.52], [-5.08, 4.79, 38.34], [-7.38, 3.02, 38.21], [-4.91, 1.86, 38.06], [-11.16, -1.94, 37.1], [-6.71, 1.63, 36.95], [-3.47, 4.64, 36.11], [-3.09, -1.11, 35.93], [-3.28, 1.73, 35.87], [-5.97, 2.98, 35.7], [-4.04, 3.23, 34.81], [-1.77, 2.15, 34.63], [-5.1, 4.68, 33.77], [-2.52, 3.68, 33.58], [-4.77, 1.9, 33.56], [-7.63, 3.0, 33.39], [-1.22, -0.83, 32.42], [-4.14, 0.51, 32.32], [-3.01, -1.04, 31.41], [-3.74, 4.53, 31.2], [-5.95, 3.02, 31.4], [-3.36, 1.76, 30.96], [-3.72, -2.36, 30.19], [-4.61, 3.19, 29.89], [-2.64, 3.23, 29.04], [-6.49, 2.97, 29.11], [-7.51, -0.81, 40.7], [-5.22, -2.42, 40.34], [-8.8, -0.25, 39.42], [-6.4, -1.37, 39.24], [-4.51, -0.92, 38.52], [-7.19, 0.26, 38.34], [-9.49, -1.51, 38.21], [-7.02, -2.68, 38.06], [-3.76, 0.32, 37.1], [-8.82, -2.9, 36.95], [-5.58, 0.1, 36.11], [-8.38, 1.16, 35.93], [-5.39, -2.8, 35.87], [-8.08, -1.55, 35.7], [-6.15, -1.3, 34.81], [-3.88, -2.39, 34.63], [-7.23, 0.13, 33.76], [-4.64, -0.89, 33.57], [-6.93, -2.61, 33.58], [-9.78, -1.49, 33.35], [-6.44, 1.48, 32.51], [-6.27, -3.99, 32.36], [-8.25, 1.27, 31.52], [-5.81, 0.12, 31.19], [-8.12, -1.55, 31.37], [-5.58, -2.68, 31.02], [-8.88, -0.02, 30.33], [-6.73, -1.18, 30.02], [-4.99, -1.46, 28.93], [-7.68, 0.31, 28.8], [-9.63, -5.34, 40.7], [-10.5, -0.16, 40.34], [-1.41, 2.02, 39.42], [-8.51, -5.9, 39.24], [-9.79, 1.34, 38.52], [-9.3, -4.27, 38.34], [-2.1, 0.76, 38.21], [-12.3, -0.41, 38.06], [-9.04, 2.59, 37.1], [-1.43, -0.63, 36.95], [-7.69, -4.43, 36.11], [-10.49, -3.37, 35.93], [-10.67, -0.54, 35.87], [-0.68, 0.71, 35.7], [-8.26, -5.83, 34.81], [-9.16, -0.12, 34.63], [-9.37, -4.39, 33.79], [-9.92, 1.4, 33.6], [-12.23, -0.29, 33.47], [-2.32, 0.74, 33.32], [-8.6, -3.04, 32.56], [-11.59, -1.7, 32.28], [-10.37, -3.2, 31.45], [-7.98, -4.45, 31.34], [-0.72, 0.59, 31.02], [-10.85, -0.38, 30.83], [-1.5, 2.26, 30.36], [-8.64, -5.53, 29.85], [-9.79, 1.56, 29.39], [-0.87, 1.52, 28.64]], "relaxed_positions_A": [[-9.74, -4.37, 8.12], [-2.22, 3.92, 7.3], [-9.89, -1.52, 8.77], [-4.59, 1.1, 9.23], [-3.08, 3.26, 9.65], [-7.75, -1.51, 10.47], [-9.49, -6.19, 11.15], [-1.57, 2.61, 11.72], [-9.51, -2.06, 12.56], [-4.88, 0.01, 13.26], [-3.17, 2.07, 13.96], [-7.92, -2.6, 14.77], [-3.17, 6.21, 15.36], [-1.46, 1.48, 16.06], [-9.51, -3.25, 16.76], [-11.09, -1.24, 17.35], [-3.17, 0.89, 18.16], [-4.88, 2.96, 18.86], [-3.17, 5.03, 19.56], [-1.58, 0.36, 20.38], [-9.51, -4.43, 20.97], [-10.96, -2.36, 21.67], [-9.51, -0.29, 22.37], [-4.75, 1.72, 22.95], [-3.47, 4.14, 23.67], [-7.97, -0.77, 24.52], [-9.58, -6.19, 24.88], [-10.92, -3.66, 25.35], [-9.52, -1.79, 26.41], [-4.53, 1.27, 27.39], [-2.12, 2.24, 27.6], [-8.35, -2.86, 28.5], [-6.57, 2.42, 8.12], [-5.39, -2.88, 7.3], [-3.55, -1.52, 8.77], [-10.93, 1.1, 9.23], [-6.25, -3.53, 9.65], [-4.58, 5.29, 10.47], [-6.32, 0.61, 11.15], [-7.91, 2.61, 11.72], [-3.17, -2.06, 12.56], [-11.22, 0.01, 13.26], [-9.51, 2.07, 13.96], [-4.75, 4.2, 14.77], [-6.34, -0.59, 15.36], [-7.79, 1.48, 16.06], [-6.34, 3.55, 16.76], [-4.75, -1.24, 17.35], [-9.51, 0.89, 18.16], [-8.05, -3.84, 18.86], [-6.34, -1.77, 19.56], [-7.92, 0.36, 20.38], [-6.34, 2.37, 20.97], [-4.62, -2.36, 21.67], [-3.17, -0.29, 22.37], [-7.92, -5.08, 22.95], [-6.38, -2.92, 23.75], [-2.24, -1.01, 24.66], [-6.32, 1.45, 25.21], [-5.01, -3.51, 26.16], [-4.08, -1.35, 27.38], [-11.06, 0.22, 27.08], [-8.78, 1.43, 27.92], [-4.85, 5.36, 28.37], [-5.36, 3.71, 40.7], [-3.07, 2.09, 40.35], [-3.48, -2.52, 39.42], [-4.24, 3.15, 39.25], [-2.36, 3.6, 38.53], [-5.04, 4.78, 38.34], [-7.34, 3.01, 38.22], [-4.87, 1.84, 38.06], [-11.12, -1.96, 37.11], [-6.67, 1.62, 36.96], [-3.42, 4.62, 36.12], [-3.05, -1.12, 35.94], [-3.24, 1.72, 35.88], [-5.92, 2.97, 35.7], [-4.0, 3.22, 34.82], [-1.73, 2.13, 34.64], [-5.05, 4.67, 33.75], [-2.49, 3.67, 33.59], [-4.76, 1.89, 33.56], [-7.6, 2.99, 33.39], [-1.2, -0.84, 32.41], [-4.11, 0.49, 32.33], [-2.99, -1.04, 31.42], [-3.68, 4.54, 31.2], [-5.92, 3.0, 31.37], [-3.31, 1.79, 31.02], [-3.73, -2.36, 30.19], [-4.61, 3.16, 29.88], [-2.66, 3.16, 29.05], [-6.46, 3.0, 29.11], [-7.47, -0.82, 40.7], [-5.18, -2.44, 40.35], [-8.76, -0.26, 39.42], [-6.36, -1.38, 39.25], [-4.47, -0.93, 38.53], [-7.15, 0.24, 38.34], [-9.45, -1.52, 38.22], [-6.98, -2.69, 38.06], [-3.72, 0.31, 37.11], [-8.78, -2.91, 36.96], [-5.54, 0.09, 36.12], [-8.33, 1.15, 35.94], [-5.35, -2.82, 35.88], [-8.04, -1.56, 35.7], [-6.11, -1.31, 34.82], [-3.84, -2.4, 34.64], [-7.17, 0.13, 33.76], [-4.6, -0.89, 33.59], [-6.91, -2.61, 33.59], [-9.74, -1.51, 33.36], [-6.42, 1.47, 32.51], [-6.24, -3.99, 32.35], [-8.22, 1.3, 31.51], [-5.75, 0.11, 31.21], [-8.08, -1.54, 31.38], [-5.58, -2.65, 31.05], [-8.84, -0.04, 30.32], [-6.73, -1.17, 30.02], [-4.99, -1.47, 28.93], [-7.64, 0.32, 28.79], [-9.59, -5.36, 40.7], [-10.46, -0.17, 40.35], [-1.37, 2.01, 39.42], [-8.47, -5.91, 39.25], [-9.75, 1.33, 38.53], [-9.26, -4.29, 38.34], [-2.06, 0.74, 38.22], [-12.26, -0.42, 38.06], [-9.0, 2.58, 37.11], [-1.39, -0.65, 36.96], [-7.65, -4.44, 36.12], [-10.45, -3.39, 35.94], [-10.63, -0.55, 35.88], [-0.64, 0.7, 35.7], [-8.22, -5.84, 34.82], [-9.12, -0.13, 34.64], [-9.32, -4.4, 33.79], [-9.88, 1.39, 33.61], [-12.21, -0.3, 33.48], [-2.27, 0.72, 33.32], [-8.55, -3.06, 32.56], [-11.56, -1.69, 32.27], [-10.35, -3.2, 31.44], [-7.93, -4.46, 31.34], [-0.68, 0.63, 31.0], [-10.81, -0.4, 30.89], [-1.51, 2.27, 30.37], [-8.58, -5.54, 29.81], [-9.76, 1.52, 29.4], [-0.84, 1.54, 28.69]], "largest_force_eV_per_A": 0.121}, "notes_on_the_results": {"warnings": ["The joined cell has rearranged, moving an atom of Al in AgAlTe₂ by 1.4 Å and an atom of O in MoO₂ by 2.2 Å, and another search could end elsewhere.", "The crystals have begun to react or mix, and the values include that. These atoms have lost at least half of their shortest bonds to their own crystal, and are bonded to the other: 2 Te of AgAlTe₂ (from Al to Mo)."]}, "run_times": ["structure search with the learned potential PET-MAD and D3 (154 atoms): 515 s on 16 vCPUs (AMD EPYC).", "r²SCAN+rVV10 potentials and edges of a bulk crystal in our DFT code (8 atoms): 5 s on 16 vCPUs (AMD EPYC).", "HSE06 band edges of a bulk crystal in our DFT code (8 atoms): 17 s on 16 vCPUs (AMD EPYC).", "r²SCAN+rVV10 relaxation of a slab in our DFT code, 5 runs (64 to 154 atoms): 29 to 981 s each on 16 vCPUs (AMD EPYC, Intel Xeon).", "r²SCAN+rVV10 single point of a slab in our DFT code, 5 runs (64 to 154 atoms): 86 to 595 s each on 16 vCPUs (AMD EPYC, Intel Xeon)."]}